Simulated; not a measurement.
{"material": "Fm-3m ZrO₂(111) on Pn-3m Cu₂O(111)", "family": "junctions of semiconductors and insulators", "design": {"substrate": "Cu2O", "film": "ZrO2 Fm-3m", "fit": 1}, "method": "One abrupt interface between two stoichiometric slabs in vacuum, at 0 K, with the film strained to the substrate. Indices are on the axes of each space group's standard setting. Each crystal was relaxed beforehand in r²SCAN+rVV10 in VASP. The learned potential PET-MAD ranked its faces and endings, and with D3 chose the arrangement, and but for magnetic metals and some other magnets set the film's thinning and inner displacements and each slab's far face, which DFT holds as they are. r²SCAN+rVV10 in our DFT code (PAW, 480 eV, dipole correction) relaxed up to 6 Å on each side of the interface, and the same atoms of each slab alone, for up to three pairs of endings. The values are those of the pair with the highest work of separation less the cost of its two cuts, which is the potential's less what the bare slabs gain in DFT. Band edges are those of the unstrained bulk crystals in HSE06, plus any spin–orbit shift from r²SCAN in VASP, lined up by the atoms' potentials in each slab's middle, and followed to the interface along any field there.", "check_against_measurements": {"summary": "The valence offsets were compared with published measurements on 103 pairs, whatever face was measured, and the conduction offsets on 40, many of them derived from measured gaps. They were 0.91 and 0.93 eV off (root mean square). Half of the valence offsets were within 0.38 eV, but 19 missed by over 1 eV, and the worst by 3.9 eV. Sorted afterwards, those with a face that is said to be made neutral by a partly filled plane, or with a warning of a field, did no better than predicting no change, and those with a gap of over 6 eV were about 1.2 eV off. The work and the dipole are unchecked. About a fifth of the library was added after this comparison: most of its magnets, ordered alloys and semimetals, every crystal of over 24 atoms, and those with Pr, Nd or a noble gas.", "properties": {"valence offset": {"bar": "missed, with a mean error in a change of 0.92 eV, against a bar of 0.35 and 1.76 for predicting no change", "least_change_taken_as_resolved": "0.95 eV"}, "conduction offset": {"bar": "missed, with a mean error in a change of 0.70 eV, against a bar of 0.35 and 1.42 for predicting no change", "least_change_taken_as_resolved": "0.95 eV"}}}, "known_limit": "Our DFT code often warns that a k-mesh, which is shifted off Γ, lacks the crystal's symmetry. For 107 bulk crystals with that warning, the HSE06 gaps were within 0.1 eV of VASP's. Its effect on the slabs is untested.", "warnings": ["Nothing tests how far the two crystals would react in time, or whether this interface could be grown. Other faces, endings or oxygen contents can give very different values."], "caution": "Some of these results are doubtful; see the notes after them.", "substrate": {"formula": "Cu2O", "space_group": "Pn-3m", "lattice_lengths_A": [4.24, 4.24, 4.24], "face": "(111)", "cells_in_the_ending": 1, "outer_planes_before_relaxing": "O, Cu₄ at 0.6 Å, O at 1.2 Å, O at 2.4 Å", "on_the_relaxed_bare_face": "each element's outermost atom lies at a depth of 0.0 Å for O and 0.6 Å for Cu", "hse06_gap_eV": 1.95, "r2scan_rvv10_gap_without_spin_orbit_coupling_eV": 0.79, "spin_orbit_coupling_included": true, "bare_ionisation_energy_eV": 5.74, "bare_electron_affinity_eV": 3.78}, "film": {"formula": "ZrO2", "space_group": "Fm-3m", "lattice_lengths_A": [5.081, 5.081, 5.081], "face": "(111)", "cells_in_the_ending": 1, "outer_planes_before_relaxing": "O, Zr at 0.7 Å, O at 1.5 Å, O at 2.9 Å", "on_the_relaxed_bare_face": "each element's outermost atom lies at a depth of 0.0 Å for O and 0.9 Å for Zr", "note": "The lattice lengths are the unstrained crystal's, and the bare levels the strained film's.", "hse06_gap_eV": 5.0, "r2scan_rvv10_gap_without_spin_orbit_coupling_eV": 3.89, "spin_orbit_coupling_included": true, "bare_ionisation_energy_eV": 8.08, "bare_electron_affinity_eV": 3.09}, "fit": "3 cells of ZrO₂(111) on 1 of Cu₂O(111), with [11-2] along [10-1], in 31.1 Å² and 117 atoms; the film is strained by −3.6% and −3.6% in the plane and +4.4% along its normal", "values": {"valence_offset_eV": -2.29, "conduction_offset_eV": 0.76, "work_of_separation_J_per_m2": 1.3, "shortest_distance_across_A": 1.92, "interface_dipole_eV": 0.06, "alignment": "straddling (type I), with the lower conduction edge in Cu₂O and the higher valence edge in Cu₂O"}, "standard_errors": {}, "definitions": {"valence_offset_eV": "The film's valence edge less the substrate's.", "conduction_offset_eV": "The film's conduction edge less the substrate's.", "work_of_separation_J_per_m2": "The energy to part the interface into two relaxed slabs, with the film still strained.", "shortest_distance_across_A": "The shortest distance between an atom of the substrate and one of the film.", "interface_dipole_eV": "How far joining raises the film's levels against the substrate's, from where a common vacuum level puts them."}, "search": ["the learned potential PET-MAD, with D3's dispersion, relaxed 32 placings, and has a work of separation of 1.47 J/m² for this one", "Cu₂O ends, before relaxing and in one cell of its face, in O, Cu₄ at 0.6 Å, O at 1.2 Å, O at 2.4 Å", "ZrO₂ ends, before relaxing and in one cell of its face, in O, Zr at 0.7 Å, O at 1.5 Å, O at 2.9 Å"], "other_endings": [], "bonding": "shortest distance across 1.92 Å (O–Cu, the film's atom first); contacts within 1.17 times their covalent radii and 0.7 Å of both atoms' shortest: O–Cu 3.2 per nm² at 1.92 Å, Zr–O 3.2 per nm² at 2.09 Å", "structure": {"cell_A": [[5.996, 0.0, 0.0], [-2.998, 5.193, 0.0], [0.0, 0.0, 56.0]], "symbols": "O Cu Cu Cu Cu O O Cu Cu Cu Cu O O Cu Cu Cu Cu O O Cu Cu Cu Cu O O Cu Cu Cu Cu O O Cu Cu Cu Cu O O Cu Cu Cu Cu O O Cu Cu Cu Cu O O Cu Cu Cu Cu O O Zr O O Zr O O Zr O O Zr O O Zr O O Zr O O Zr O O Zr O O Zr O O Zr O O Zr O O Zr O O Zr O O Zr O O Zr O O Zr O O Zr O O Zr O O Zr O O Zr O O Zr O", "substrate_atoms": 54, "positions_from_the_learned_potential_A": [[3.0, 1.24, 6.88], [0.07, 2.38, 7.77], [4.49, 0.47, 7.55], [1.52, 0.44, 7.54], [2.97, 2.92, 7.55], [3.0, 4.71, 8.04], [-0.02, 3.45, 9.33], [3.0, 4.97, 9.88], [1.47, 2.62, 10.0], [-1.5, 2.6, 9.99], [-0.01, 5.18, 9.91], [2.99, 1.71, 10.51], [0.0, 0.0, 11.71], [3.0, 1.73, 12.32], [-1.5, 4.33, 12.32], [1.5, 4.33, 12.32], [-0.0, 1.73, 12.32], [-0.0, 3.46, 12.94], [3.0, 1.73, 14.16], [-0.0, 3.46, 14.77], [4.5, 0.87, 14.77], [1.5, 0.87, 14.77], [3.0, 3.46, 14.77], [0.0, 0.0, 15.38], [0.0, 3.46, 16.61], [0.0, 0.0, 17.22], [1.5, 2.6, 17.22], [-1.5, 2.6, 17.22], [3.0, -0.0, 17.22], [3.0, 1.73, 17.83], [0.0, 0.0, 19.06], [3.0, 1.73, 19.67], [-1.5, 4.33, 19.67], [1.5, 4.33, 19.67], [0.0, 1.73, 19.67], [0.0, 3.46, 20.28], [3.0, 1.73, 21.5], [0.0, 3.46, 22.12], [4.5, 0.87, 22.12], [1.5, 0.87, 22.12], [3.0, 3.46, 22.12], [0.0, 0.0, 22.68], [0.01, 3.49, 23.94], [-2.96, 5.19, 24.49], [1.54, 2.63, 24.56], [-1.5, 2.63, 24.63], [3.02, 0.04, 24.6], [3.01, 1.75, 25.3], [0.08, 0.05, 26.31], [2.42, 1.72, 27.1], [-1.38, 4.35, 26.78], [1.56, 4.33, 26.69], [-0.04, 1.86, 26.66], [0.12, 3.51, 27.45], [2.43, 3.51, 49.12], [0.43, 0.05, 48.25], [4.42, 0.05, 47.46], [0.43, 0.05, 46.03], [4.42, 0.05, 45.23], [2.43, 3.51, 44.44], [4.42, 0.05, 42.97], [2.42, 3.51, 42.18], [0.43, 0.05, 41.39], [2.42, 3.51, 39.9], [0.43, 0.05, 39.11], [4.42, 0.05, 38.32], [0.43, 0.05, 36.84], [4.42, 0.05, 36.05], [2.42, 3.51, 35.26], [4.44, 0.08, 33.79], [2.37, 3.51, 33.01], [0.41, 0.05, 32.16], [2.26, 3.5, 30.7], [-2.61, 5.19, 30.06], [4.5, 0.16, 29.04], [2.43, 0.05, 49.12], [3.42, 1.78, 48.25], [1.43, 1.78, 47.46], [3.43, 1.78, 46.03], [1.42, 1.78, 45.23], [2.43, 0.05, 44.44], [1.42, 1.78, 42.97], [2.42, 0.05, 42.18], [3.42, 1.78, 41.39], [2.42, 0.05, 39.9], [3.42, 1.78, 39.11], [1.42, 1.78, 38.32], [3.42, 1.78, 36.84], [1.43, 1.78, 36.05], [2.42, 0.05, 35.26], [1.46, 1.74, 33.77], [2.45, 0.01, 33.02], [3.47, 1.78, 32.14], [-0.53, 5.15, 30.67], [3.47, 1.78, 30.03], [1.67, 1.69, 28.84], [-0.57, 1.78, 49.12], [0.43, 3.51, 48.25], [-1.57, 3.51, 47.46], [0.43, 3.51, 46.03], [-1.57, 3.51, 45.23], [-0.57, 1.78, 44.44], [-1.57, 3.51, 42.97], [-0.57, 1.78, 42.18], [0.43, 3.51, 41.39], [-0.57, 1.78, 39.9], [0.43, 3.51, 39.11], [-1.57, 3.51, 38.32], [0.43, 3.51, 36.84], [-1.57, 3.51, 36.05], [-0.57, 1.78, 35.26], [-1.63, 3.52, 33.79], [-0.55, 1.82, 33.05], [0.4, 3.51, 32.39], [-0.41, 1.9, 30.6], [0.39, 3.55, 29.55], [-1.77, 3.52, 29.08]], "relaxed_positions_A": [[3.0, 1.24, 6.88], [0.07, 2.38, 7.77], [4.49, 0.47, 7.55], [1.52, 0.44, 7.54], [2.97, 2.92, 7.55], [3.0, 4.71, 8.04], [-0.02, 3.45, 9.33], [3.0, 4.97, 9.88], [1.47, 2.62, 10.0], [-1.5, 2.6, 9.99], [-0.01, 5.18, 9.91], [2.99, 1.71, 10.51], [0.0, 0.0, 11.71], [3.0, 1.73, 12.32], [-1.5, 4.33, 12.32], [1.5, 4.33, 12.32], [0.0, 1.73, 12.32], [0.0, 3.46, 12.94], [3.0, 1.73, 14.16], [0.0, 3.46, 14.77], [4.5, 0.87, 14.77], [1.5, 0.87, 14.77], [3.0, 3.46, 14.77], [0.0, 0.0, 15.38], [0.0, 3.46, 16.61], [0.0, 0.0, 17.22], [1.5, 2.6, 17.22], [-1.5, 2.6, 17.22], [3.0, 0.0, 17.22], [3.0, 1.73, 17.83], [0.0, 0.0, 19.06], [3.0, 1.73, 19.67], [-1.5, 4.33, 19.67], [1.5, 4.33, 19.67], [0.0, 1.73, 19.67], [0.0, 3.46, 20.28], [3.0, 1.73, 21.5], [0.0, 3.46, 22.12], [4.5, 0.87, 22.12], [1.5, 0.87, 22.12], [3.0, 3.46, 22.12], [-0.0, -0.0, 22.68], [0.01, 3.47, 23.94], [-2.96, 5.2, 24.5], [1.54, 2.61, 24.57], [-1.51, 2.62, 24.62], [3.02, 0.03, 24.6], [3.02, 1.74, 25.33], [0.08, 0.05, 26.32], [2.41, 1.7, 27.12], [-1.37, 4.34, 26.76], [1.56, 4.3, 26.67], [-0.08, 1.85, 26.66], [0.12, 3.51, 27.48], [2.43, 3.52, 49.16], [0.43, 0.05, 48.3], [4.43, 0.06, 47.5], [0.43, 0.05, 46.07], [4.43, 0.05, 45.28], [2.43, 3.52, 44.49], [4.43, 0.06, 43.01], [2.43, 3.52, 42.22], [0.43, 0.06, 41.43], [2.43, 3.52, 39.95], [0.43, 0.06, 39.16], [4.43, 0.06, 38.37], [0.43, 0.06, 36.89], [4.43, 0.06, 36.1], [2.43, 3.52, 35.31], [4.45, 0.1, 33.83], [2.38, 3.52, 33.02], [0.41, 0.05, 32.18], [2.25, 3.5, 30.74], [-2.6, 5.2, 30.07], [4.5, 0.18, 29.09], [2.43, 0.06, 49.16], [3.43, 1.78, 48.3], [1.43, 1.79, 47.5], [3.43, 1.79, 46.07], [1.43, 1.79, 45.28], [2.43, 0.06, 44.49], [1.43, 1.79, 43.01], [2.43, 0.06, 42.22], [3.43, 1.79, 41.43], [2.43, 0.06, 39.95], [3.43, 1.79, 39.16], [1.43, 1.79, 38.37], [3.43, 1.79, 36.89], [1.43, 1.79, 36.1], [2.43, 0.06, 35.31], [1.47, 1.74, 33.82], [2.45, 0.02, 33.03], [3.48, 1.79, 32.17], [-0.52, 5.15, 30.72], [3.47, 1.79, 30.05], [1.67, 1.68, 28.88], [-0.57, 1.79, 49.16], [0.43, 3.52, 48.3], [-1.57, 3.52, 47.5], [0.43, 3.52, 46.07], [-1.57, 3.52, 45.28], [-0.57, 1.79, 44.49], [-1.57, 3.52, 43.01], [-0.57, 1.79, 42.22], [0.43, 3.52, 41.43], [-0.57, 1.79, 39.95], [0.43, 3.52, 39.16], [-1.57, 3.52, 38.37], [0.43, 3.52, 36.89], [-1.57, 3.52, 36.1], [-0.57, 1.79, 35.31], [-1.63, 3.53, 33.84], [-0.55, 1.83, 33.06], [0.41, 3.52, 32.44], [-0.4, 1.92, 30.66], [0.4, 3.56, 29.55], [-1.77, 3.53, 29.13]], "largest_force_eV_per_A": 0.028}, "notes_on_the_results": {"warnings": ["In the slab of ZrO₂, the elements' potentials have shifted from the bulk's by amounts that differ by 0.32 eV, and their mean places its edges.", "Alone, the slab of Cu₂O has rearranged, moving an atom of Cu by 1.2 Å. Its bare levels are that slab's, and the work is measured against it."]}, "run_times": ["structure search with the learned potential PET-MAD and D3 (117 atoms): 189 s on 16 vCPUs (AMD EPYC).", "r²SCAN+rVV10 potentials and edges of a bulk crystal in our DFT code, 2 runs (3 to 6 atoms): 3 to 6 s each on 16 vCPUs (AMD EPYC).", "HSE06 band edges of a bulk crystal in our DFT code, 2 runs (3 to 6 atoms): 7 to 9 s each on 16 vCPUs (AMD EPYC, Intel Xeon).", "r²SCAN+rVV10 relaxation of a slab in our DFT code, 3 runs (54 to 117 atoms): 47 to 537 s each on 16 vCPUs (AMD EPYC).", "r²SCAN+rVV10 single point of a slab in our DFT code, 3 runs (54 to 117 atoms): 25 to 133 s each on 16 vCPUs (AMD EPYC)."]}